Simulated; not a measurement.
{"material": "P6₃mc PbI₂(0001) [4H polytype] on R-3c LaAlO₃(01-12)", "family": "junctions of semiconductors and insulators", "design": {"substrate": "LaAlO3", "film": "PbI2", "fit": 1}, "method": "One abrupt interface between two stoichiometric slabs in vacuum, at 0 K, with the film strained to the substrate. Indices are on the axes of each space group's standard setting. Each crystal was relaxed beforehand in r²SCAN+rVV10 in VASP. The learned potential PET-MAD ranked its faces and endings, and with D3 chose the arrangement, and but for magnetic metals and some other magnets set the film's thinning and inner displacements and each slab's far face, which DFT holds as they are. r²SCAN+rVV10 in our DFT code (PAW, 480 eV, dipole correction) relaxed up to 6 Å on each side of the interface, and the same atoms of each slab alone, for up to three pairs of endings. The values are those of the pair with the highest work of separation less the cost of its two cuts, which is the potential's less what the bare slabs gain in DFT. Band edges are those of the unstrained bulk crystals in HSE06, plus any spin–orbit shift, lined up by the atoms' potentials in each slab's middle, and followed to the interface along any field there. The spin–orbit shifts of PbI₂ are HSE06's own, on that build. They're how far the whole zone's edges move, against the mean potential, when the coupling is turned on. The spin–orbit shifts of LaAlO₃ are from r²SCAN in VASP. For LaAlO₃, VASP's first run ended with a residual of over 0.02 in its density, so the shifts are a second's, which left the kinetic energy's density unmixed.", "check_against_measurements": {"summary": "The valence offsets were compared with published measurements on 103 pairs, whatever face was measured, and the conduction offsets on 40, many of them derived from measured gaps. They were 0.91 and 0.93 eV off (root mean square). Half of the valence offsets were within 0.38 eV, but 19 missed by over 1 eV, and the worst by 3.9 eV. Sorted afterwards, those with a face that is said to be made neutral by a partly filled plane, or with a warning of a field, did no better than predicting no change, and those with a gap of over 6 eV were about 1.2 eV off. The work and the dipole are unchecked. About a fifth of the library was added after this comparison: most of its magnets, ordered alloys and semimetals, every crystal of over 24 atoms, and those with Pr, Nd or a noble gas.", "properties": {"valence offset": {"bar": "missed, with a mean error in a change of 0.92 eV, against a bar of 0.35 and 1.76 for predicting no change", "least_change_taken_as_resolved": "0.95 eV"}, "conduction offset": {"bar": "missed, with a mean error in a change of 0.70 eV, against a bar of 0.35 and 1.42 for predicting no change", "least_change_taken_as_resolved": "0.95 eV"}}}, "warnings": ["Nothing tests how far the two crystals would react in time, or whether this interface could be grown. Other faces, endings or oxygen contents can give very different values."], "caution": "Some of these results are doubtful; see the notes after them.", "substrate": {"formula": "LaAlO3", "space_group": "R-3c", "lattice_lengths_A": [5.35, 5.35, 13.066], "face": "(01-12)", "cells_in_the_ending": 1, "outer_planes_before_relaxing": "LaO, Al₂O₄ at 1.9 Å (the cut goes through a plane of La₂O₂, and leaves it partly filled, with LaO)", "on_the_relaxed_bare_face": "each element's outermost atom lies at a depth of 0.0 Å for O, 0.3 Å for La and 1.8 Å for Al", "hse06_gap_eV": 5.29, "r2scan_rvv10_gap_without_spin_orbit_coupling_eV": 4.34, "spin_orbit_coupling_included": true, "bare_ionisation_energy_eV": 5.29, "bare_electron_affinity_eV": 0.0}, "film": {"formula": "PbI2", "space_group": "P6_3mc", "lattice_lengths_A": [4.57, 4.57, 14.122], "face": "(0001)", "cells_in_the_ending": 1, "outer_planes_before_relaxing": "I, Pb at 1.9 Å", "on_the_relaxed_bare_face": "each element's outermost atom lies at a depth of 0.0 Å for I and 1.9 Å for Pb", "note": "The lattice lengths are the unstrained crystal's, and the bare levels the strained film's.", "hse06_gap_eV": 2.05, "r2scan_rvv10_gap_without_spin_orbit_coupling_eV": 2.59, "spin_orbit_coupling_included": true, "bare_ionisation_energy_eV": 6.42, "bare_electron_affinity_eV": 4.37}, "fit": "5 cells of PbI₂(0001) on 3 of LaAlO₃(01-12), with [1-100] along [2-201], in 85.7 Å² and 210 atoms; the film is strained by −0.8% and −4.5% in the plane and +2.7% along its normal", "values": {"valence_offset_eV": null, "conduction_offset_eV": null, "work_of_separation_J_per_m2": null, "shortest_distance_across_A": 2.88, "interface_dipole_eV": null, "alignment": null}, "standard_errors": {}, "definitions": {"valence_offset_eV": "The film's valence edge less the substrate's.", "conduction_offset_eV": "The film's conduction edge less the substrate's.", "work_of_separation_J_per_m2": "The energy to part the interface into two relaxed slabs, with the film still strained.", "shortest_distance_across_A": "The shortest distance between an atom of the substrate and one of the film.", "interface_dipole_eV": "How far joining raises the film's levels against the substrate's, from where a common vacuum level puts them."}, "search": ["LaAlO₃ ends, before relaxing and in one cell of its face, in LaO, Al₂O₄ at 1.9 Å (the cut goes through a plane of La₂O₂, and leaves it partly filled, with LaO)", "PbI₂ ends, before relaxing and in one cell of its face, in I, Pb at 1.9 Å", "this PbI₂ is the 4H polytype, with four planes of anions to a repeat"], "other_endings": [], "bonding": "shortest distance across 2.88 Å (I–O, the film's atom first); contacts within 1.17 times their covalent radii and 0.7 Å of both atoms' shortest: I–La 5.8 per nm² at 3.49–3.84 Å", "structure": {"cell_A": [[5.339, 5.35, 0.0], [-10.679, 5.35, 0.0], [0.0, 0.0, 60.48]], "symbols": "La O O O Al Al O O La La O O O O Al Al O O La La O O O O Al Al O O La La O O O O Al Al O O La La O O O O Al Al O O La O La O O O Al Al O O La La O O O O Al Al O O La La O O O O Al Al O O La La O O O O Al Al O O La La O O O O Al Al O O La O La O O O Al Al O O La La O O O O Al Al O O La La O O O O Al Al O O La La O O O O Al Al O O La La O O O O Al Al O O La O I Pb I I Pb I I Pb I I Pb I I Pb I I Pb I I Pb I I Pb I I Pb I I Pb I I Pb I I Pb I I Pb I I Pb I I Pb I I Pb I I Pb I I Pb I I Pb I I Pb I", "substrate_atoms": 150, "positions_from_the_learned_potential_A": [[-0.03, 7.78, 6.9], [-0.03, 5.67, 6.63], [-4.07, 9.25, 8.43], [-6.71, 3.92, 8.42], [-0.04, 5.27, 8.42], [-2.71, 8.06, 8.75], [-1.36, 6.76, 8.67], [-4.02, 6.74, 8.67], [-2.72, 5.38, 10.36], [-0.04, 8.03, 10.49], [-2.7, 8.2, 10.52], [-5.37, 5.19, 10.4], [-1.44, 6.61, 12.24], [-4.11, 6.76, 12.24], [-2.7, 8.02, 12.34], [-0.03, 5.35, 12.34], [-3.96, 9.44, 12.45], [-6.63, 3.94, 12.45], [-0.03, 8.02, 14.23], [-2.7, 5.35, 14.23], [-0.03, 5.5, 14.23], [-2.7, 7.87, 14.23], [-4.1, 9.29, 16.02], [-6.77, 4.09, 16.02], [-0.02, 5.35, 16.12], [-2.69, 8.02, 16.12], [-1.28, 6.76, 16.23], [-3.95, 6.61, 16.23], [-2.68, 5.35, 18.01], [-0.02, 8.02, 18.01], [-2.68, 8.17, 18.01], [-5.35, 5.2, 18.01], [-1.42, 6.61, 19.8], [-4.09, 6.76, 19.8], [-2.68, 8.03, 19.88], [-0.01, 5.36, 19.92], [-3.94, 9.45, 20.0], [-6.61, 3.94, 19.98], [-5.34, 2.68, 21.77], [-2.68, 5.34, 21.89], [-0.01, 5.51, 21.84], [-2.67, 7.86, 21.71], [-4.01, 9.3, 23.54], [-6.7, 3.97, 23.56], [-5.34, 5.42, 23.81], [-2.67, 8.0, 23.48], [-1.32, 6.81, 23.8], [-4.01, 6.78, 23.79], [-5.32, 8.22, 25.35], [-5.33, 10.36, 25.59], [-5.37, 7.78, 6.9], [-5.37, 5.67, 6.63], [1.27, 3.9, 8.43], [-6.71, 9.27, 8.42], [-5.38, 5.27, 8.42], [2.63, 2.71, 8.75], [-6.7, 6.76, 8.67], [1.32, 1.39, 8.67], [-8.06, 5.38, 10.36], [-5.38, 8.03, 10.49], [2.64, 2.85, 10.52], [-5.37, 10.54, 10.4], [-6.78, 6.61, 12.24], [1.23, 1.41, 12.24], [2.64, 2.67, 12.34], [-5.37, 5.35, 12.34], [1.38, 4.09, 12.45], [-6.63, 9.29, 12.45], [-5.36, 8.02, 14.23], [-8.03, 5.35, 14.23], [-5.36, 5.5, 14.23], [-8.03, 7.87, 14.23], [1.24, 3.94, 16.02], [3.91, 4.09, 16.02], [-5.36, 5.35, 16.12], [2.65, 2.67, 16.12], [-6.62, 6.76, 16.23], [-9.29, 6.61, 16.23], [-8.02, 5.35, 18.01], [-5.35, 8.02, 18.01], [2.65, 2.83, 18.01], [-5.35, 10.55, 18.01], [-6.76, 6.61, 19.8], [1.25, 1.41, 19.8], [2.66, 2.67, 19.88], [-5.35, 5.35, 19.92], [1.4, 4.1, 20.0], [-6.61, 9.3, 19.99], [-5.34, 8.03, 21.77], [-8.01, 5.34, 21.9], [-5.35, 5.5, 21.84], [-8.02, 7.86, 21.72], [1.33, 3.95, 23.56], [-6.7, 9.32, 23.55], [-0.01, 0.06, 23.81], [-8.01, 8.0, 23.49], [-6.66, 6.8, 23.8], [1.32, 1.43, 23.8], [-0.01, 2.88, 25.34], [-0.04, 5.03, 25.58], [-0.03, 2.43, 6.9], [-0.03, 0.32, 6.63], [-4.07, 3.9, 8.43], [-1.37, 3.92, 8.42], [-5.38, 10.62, 8.42], [-2.71, 2.71, 8.75], [-1.36, 1.41, 8.67], [1.32, 6.74, 8.67], [2.62, 5.38, 10.36], [-0.04, 2.68, 10.49], [-2.7, 2.85, 10.52], [-0.03, 5.19, 10.4], [-1.44, 1.26, 12.24], [1.23, 6.76, 12.24], [-2.7, 2.67, 12.34], [5.31, 5.35, 12.34], [-3.96, 4.09, 12.45], [-1.29, 3.94, 12.45], [-0.03, 2.67, 14.23], [2.64, 5.35, 14.23], [-0.03, 0.15, 14.23], [-2.7, 2.52, 14.23], [-4.1, 3.94, 16.02], [-1.43, 4.09, 16.02], [5.32, 5.35, 16.12], [-2.69, 2.67, 16.12], [-1.28, 1.41, 16.23], [1.39, 6.61, 16.23], [2.65, 5.35, 18.01], [-0.02, 2.67, 18.01], [-2.68, 2.83, 18.01], [-0.02, 5.2, 18.01], [-1.42, 1.26, 19.8], [1.25, 6.76, 19.8], [-2.68, 2.67, 19.88], [5.33, 5.35, 19.92], [-3.94, 4.1, 20.0], [-1.27, 3.94, 19.99], [-0.0, 2.68, 21.77], [2.66, 5.33, 21.9], [-0.02, 0.16, 21.84], [-2.68, 2.5, 21.72], [-4.01, 3.95, 23.56], [-1.36, 3.96, 23.55], [-0.01, 5.43, 23.81], [-2.68, 2.65, 23.49], [-1.32, 1.45, 23.82], [1.32, 6.78, 23.81], [-5.36, 2.9, 25.36], [-5.34, 5.05, 25.59], [-4.95, 9.33, 53.85], [3.26, 4.73, 51.9], [-6.68, 7.61, 49.96], [3.25, 4.72, 46.61], [-4.96, 9.33, 44.66], [-6.77, 7.52, 42.71], [-4.98, 9.32, 39.36], [3.23, 4.71, 37.41], [-6.71, 7.59, 35.46], [3.38, 4.6, 32.22], [-5.01, 9.24, 30.17], [-7.01, 7.47, 28.27], [-2.82, 1.84, 53.85], [0.06, 7.94, 51.9], [0.79, 5.47, 49.96], [0.04, 7.93, 46.61], [-2.82, 1.84, 44.66], [0.71, 5.38, 42.71], [-2.84, 1.83, 39.36], [0.03, 7.92, 37.41], [0.77, 5.45, 35.46], [-0.11, 7.95, 32.15], [-2.86, 1.78, 30.44], [0.8, 5.36, 28.42], [1.45, 2.91, 53.85], [-1.01, 3.66, 51.9], [-0.28, 1.19, 49.96], [-1.02, 3.65, 46.61], [1.45, 2.91, 44.66], [-0.36, 1.1, 42.71], [1.43, 2.9, 39.36], [-1.04, 3.64, 37.41], [-0.3, 1.17, 35.46], [-1.08, 3.73, 32.27], [1.34, 2.91, 30.45], [-0.45, 1.14, 28.44], [-6.02, 5.05, 53.85], [-8.49, 5.8, 51.9], [-2.41, 8.68, 49.96], [-8.5, 5.79, 46.61], [-6.03, 5.05, 44.66], [-2.49, 8.59, 42.71], [-6.05, 5.04, 39.36], [-8.51, 5.78, 37.41], [-2.44, 8.66, 35.46], [-8.48, 5.62, 32.08], [-6.07, 4.92, 30.05], [-2.58, 8.38, 27.97], [-1.75, 6.12, 53.85], [-4.21, 6.87, 51.9], [-3.48, 4.4, 49.96], [-4.23, 6.86, 46.61], [-1.76, 6.12, 44.66], [-3.56, 4.31, 42.71], [-1.77, 6.11, 39.36], [-4.24, 6.85, 37.41], [-3.5, 4.38, 35.46], [-4.35, 6.72, 32.0], [-1.75, 6.05, 30.2], [-3.46, 4.12, 28.28]], "relaxed_positions_A": [[-0.03, 7.78, 6.9], [-0.03, 5.67, 6.63], [-4.07, 9.25, 8.43], [-6.71, 3.92, 8.42], [-0.04, 5.27, 8.42], [-2.71, 8.06, 8.75], [-1.36, 6.76, 8.67], [-4.02, 6.74, 8.67], [-2.72, 5.38, 10.36], [-0.04, 8.03, 10.49], [-2.7, 8.2, 10.52], [-5.37, 5.19, 10.4], [-1.44, 6.61, 12.24], [-4.11, 6.76, 12.24], [-2.7, 8.02, 12.34], [-0.03, 5.35, 12.34], [-3.96, 9.44, 12.45], [-6.63, 3.94, 12.45], [-0.03, 8.02, 14.23], [-2.7, 5.35, 14.23], [-0.03, 5.5, 14.23], [-2.7, 7.87, 14.23], [-4.1, 9.29, 16.02], [-6.77, 4.09, 16.02], [-0.02, 5.35, 16.12], [-2.69, 8.02, 16.12], [-1.28, 6.76, 16.23], [-3.95, 6.61, 16.23], [-2.68, 5.35, 18.01], [-0.02, 8.02, 18.01], [-2.68, 8.17, 18.01], [-5.35, 5.2, 18.01], [-1.42, 6.61, 19.8], [-4.09, 6.76, 19.8], [-2.68, 8.02, 19.88], [-0.01, 5.36, 19.92], [-3.94, 9.44, 20.03], [-6.61, 3.95, 20.01], [-5.34, 2.68, 21.77], [-2.67, 5.33, 21.89], [-0.01, 5.52, 21.86], [-2.67, 7.85, 21.73], [-4.0, 9.31, 23.56], [-6.7, 3.97, 23.58], [-5.34, 5.41, 23.83], [-2.67, 8.01, 23.5], [-1.32, 6.81, 23.83], [-4.0, 6.79, 23.83], [-5.32, 8.19, 25.35], [-5.33, 10.35, 25.62], [-5.37, 7.78, 6.9], [-5.37, 5.67, 6.63], [1.27, 3.9, 8.43], [-6.71, 9.27, 8.42], [-5.38, 5.27, 8.42], [2.63, 2.71, 8.75], [-6.7, 6.76, 8.67], [1.32, 1.39, 8.67], [-8.06, 5.38, 10.36], [-5.38, 8.03, 10.49], [2.64, 2.85, 10.52], [-5.37, 10.54, 10.4], [-6.78, 6.61, 12.24], [1.23, 1.41, 12.24], [2.64, 2.67, 12.34], [-5.37, 5.35, 12.34], [1.38, 4.09, 12.45], [-6.63, 9.29, 12.45], [-5.36, 8.02, 14.23], [-8.03, 5.35, 14.23], [-5.36, 5.5, 14.23], [-8.03, 7.87, 14.23], [1.24, 3.94, 16.02], [3.91, 4.09, 16.02], [-5.36, 5.35, 16.12], [2.65, 2.67, 16.12], [-6.62, 6.76, 16.23], [-9.29, 6.61, 16.23], [-8.02, 5.35, 18.01], [-5.35, 8.02, 18.01], [2.65, 2.83, 18.01], [-5.35, 10.55, 18.01], [-6.76, 6.61, 19.8], [1.25, 1.41, 19.8], [2.66, 2.67, 19.88], [-5.35, 5.36, 19.92], [1.4, 4.09, 20.03], [-6.62, 9.3, 20.02], [-5.34, 8.03, 21.76], [-8.01, 5.34, 21.89], [-5.35, 5.51, 21.86], [-8.02, 7.85, 21.73], [1.33, 3.96, 23.58], [-6.69, 9.32, 23.58], [-0.0, 0.05, 23.83], [-8.01, 8.01, 23.51], [-6.65, 6.81, 23.83], [1.33, 1.44, 23.84], [-0.0, 2.84, 25.33], [-0.03, 5.02, 25.61], [-0.03, 2.43, 6.9], [-0.03, 0.32, 6.63], [-4.07, 3.9, 8.43], [-1.37, 3.92, 8.42], [-5.38, 10.62, 8.42], [-2.71, 2.71, 8.75], [-1.36, 1.41, 8.67], [1.32, 6.74, 8.67], [2.62, 5.38, 10.36], [-0.04, 2.68, 10.49], [-2.7, 2.85, 10.52], [-0.03, 5.19, 10.4], [-1.44, 1.26, 12.24], [1.23, 6.76, 12.24], [-2.7, 2.67, 12.34], [5.31, 5.35, 12.34], [-3.96, 4.09, 12.45], [-1.29, 3.94, 12.45], [-0.03, 2.67, 14.23], [2.64, 5.35, 14.23], [-0.03, 0.15, 14.23], [-2.7, 2.52, 14.23], [-4.1, 3.94, 16.02], [-1.43, 4.09, 16.02], [5.32, 5.35, 16.12], [-2.69, 2.67, 16.12], [-1.28, 1.41, 16.23], [1.39, 6.61, 16.23], [2.65, 5.35, 18.01], [-0.02, 2.67, 18.01], [-2.68, 2.83, 18.01], [-0.02, 5.2, 18.01], [-1.42, 1.26, 19.8], [1.25, 6.76, 19.8], [-2.68, 2.67, 19.89], [5.33, 5.36, 19.92], [-3.94, 4.09, 20.03], [-1.28, 3.95, 20.02], [0.0, 2.68, 21.76], [2.67, 5.33, 21.89], [-0.02, 0.17, 21.86], [-2.68, 2.49, 21.74], [-4.01, 3.96, 23.58], [-1.36, 3.96, 23.57], [-0.01, 5.42, 23.83], [-2.68, 2.65, 23.51], [-1.32, 1.46, 23.85], [1.33, 6.79, 23.86], [-5.36, 2.87, 25.36], [-5.35, 5.03, 25.63], [-4.94, 9.32, 53.9], [3.27, 4.72, 51.96], [-6.67, 7.6, 50.01], [3.26, 4.71, 46.66], [-4.95, 9.32, 44.72], [-6.76, 7.52, 42.77], [-4.97, 9.31, 39.41], [3.24, 4.7, 37.46], [-6.7, 7.58, 35.51], [3.35, 4.6, 32.25], [-5.04, 9.22, 30.2], [-7.05, 7.47, 28.28], [-2.81, 1.83, 53.9], [0.07, 7.93, 51.96], [0.8, 5.46, 50.01], [0.05, 7.92, 46.66], [-2.81, 1.83, 44.72], [0.72, 5.38, 42.77], [-2.83, 1.82, 39.41], [0.04, 7.91, 37.46], [0.78, 5.44, 35.51], [-0.12, 7.95, 32.14], [-2.87, 1.76, 30.35], [0.77, 5.35, 28.36], [1.46, 2.9, 53.9], [-1.0, 3.65, 51.96], [-0.26, 1.18, 50.01], [-1.01, 3.64, 46.66], [1.46, 2.9, 44.72], [-0.35, 1.1, 42.77], [1.44, 2.89, 39.41], [-1.03, 3.63, 37.46], [-0.29, 1.16, 35.51], [-1.09, 3.71, 32.31], [1.3, 2.92, 30.4], [-0.45, 1.08, 28.41], [-6.01, 5.04, 53.9], [-8.48, 5.79, 51.96], [-2.4, 8.67, 50.01], [-8.49, 5.78, 46.66], [-6.02, 5.04, 44.72], [-2.48, 8.59, 42.77], [-6.04, 5.03, 39.41], [-8.5, 5.77, 37.46], [-2.43, 8.65, 35.51], [-8.47, 5.61, 32.05], [-6.06, 4.92, 29.98], [-2.61, 8.39, 28.07], [-1.74, 6.11, 53.9], [-4.2, 6.86, 51.96], [-3.47, 4.39, 50.01], [-4.22, 6.85, 46.66], [-1.75, 6.11, 44.72], [-3.55, 4.31, 42.77], [-1.76, 6.1, 39.41], [-4.23, 6.84, 37.46], [-3.49, 4.37, 35.51], [-4.35, 6.7, 32.03], [-1.74, 6.02, 30.19], [-3.44, 4.11, 28.23]], "largest_force_eV_per_A": 0.073}, "notes_on_the_results": {"warnings": ["LaAlO₃'s bare levels, and so the dipole, are those of its partly filled plane, and may be far from a real surface's. So may the line-up, where the crystals hardly bond.", "The comparison with measurements had no search of the whole zone, and took every spin–orbit shift from r²SCAN, so it doesn't test how the edges of LaAlO₃ and PbI₂ are found here."], "why_null": "Values of valence_offset_eV, conduction_offset_eV, work_of_separation_J_per_m2, interface_dipole_eV and alignment that aren't known to be sound are left out."}, "run_times": ["structure search with the learned potential PET-MAD and D3 (210 atoms): 552 s on 16 vCPUs (AMD EPYC).", "r²SCAN+rVV10 potentials and edges of a bulk crystal in our DFT code, 2 runs (6 to 10 atoms): 5 to 9 s each on 16 vCPUs (AMD EPYC, Intel Xeon).", "HSE06 band edges of a bulk crystal in our DFT code, 2 runs (6 to 10 atoms): 6 to 16 s each on 16 vCPUs (AMD EPYC).", "r²SCAN+rVV10 relaxation of a slab in our DFT code, 3 runs (60 to 210 atoms): 86 to 1,851 s each on 16 vCPUs (Intel Xeon).", "r²SCAN+rVV10 single point of a slab in our DFT code, 3 runs (60 to 210 atoms): 25 to 482 s each on 16 vCPUs (AMD EPYC, Intel Xeon).", "HSE06 band edges of LaAlO₃, at listed points and over the zone, in our DFT code (10 atoms): 15 s on 16 vCPUs (AMD EPYC).", "HSE06 band edges of PbI₂, at listed points and over the zone, in our DFT code (6 atoms): 19 s on 16 vCPUs (Intel Xeon).", "HSE06 band edges of PbI₂ over the zone, without and with spin–orbit coupling, each started from r²SCAN, in our DFT code (6 atoms): 486 s on 16 vCPUs (Intel Xeon)."]}